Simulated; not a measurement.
{"material": "Cmc2₁ Sr₂Nb₂O₇(010) on R-3m RbNdO₂(10-14)", "family": "junctions of semiconductors and insulators", "design": {"substrate": "RbNdO2", "film": "Sr2Nb2O7", "fit": 1}, "method": "One abrupt interface between two stoichiometric slabs in vacuum, at 0 K, with the film strained to the substrate. Indices are on the axes of each space group's standard setting. Each crystal was relaxed beforehand in r²SCAN+rVV10 in VASP. The learned potential PET-MAD ranked its faces and endings, and with D3 chose the arrangement, and but for magnetic metals and some other magnets set the film's thinning and inner displacements and each slab's far face, which DFT holds as they are. r²SCAN+rVV10 in our DFT code (PAW, 480 eV, dipole correction) relaxed up to 6 Å on each side of the interface, and the same atoms of each slab alone, for up to three pairs of endings. The values are those of the pair with the highest work of separation less the cost of its two cuts, which is the potential's less what the bare slabs gain in DFT. Band edges are those of the unstrained bulk crystals in HSE06, plus any spin–orbit shift from r²SCAN in VASP, lined up by the atoms' potentials in each slab's middle, and followed to the interface along any field there.", "check_against_measurements": {"summary": "The valence offsets were compared with published measurements on 103 pairs, whatever face was measured, and the conduction offsets on 40, many of them derived from measured gaps. They were 0.91 and 0.93 eV off (root mean square). Half of the valence offsets were within 0.38 eV, but 19 missed by over 1 eV, and the worst by 3.9 eV. Sorted afterwards, those with a face that is said to be made neutral by a partly filled plane, or with a warning of a field, did no better than predicting no change, and those with a gap of over 6 eV were about 1.2 eV off. The work and the dipole are unchecked. About a fifth of the library was added after this comparison: most of its magnets, ordered alloys and semimetals, every crystal of over 24 atoms, and those with Pr, Nd or a noble gas.", "properties": {"valence offset": {"bar": "missed, with a mean error in a change of 0.92 eV, against a bar of 0.35 and 1.76 for predicting no change", "least_change_taken_as_resolved": "0.95 eV"}, "conduction offset": {"bar": "missed, with a mean error in a change of 0.70 eV, against a bar of 0.35 and 1.42 for predicting no change", "least_change_taken_as_resolved": "0.95 eV"}}}, "known_limit": "Our DFT code often warns that a k-mesh, which is shifted off Γ, lacks the crystal's symmetry. For 107 bulk crystals with that warning, the HSE06 gaps were within 0.1 eV of VASP's. Its effect on the slabs is untested.", "warnings": ["The 4f electrons of Nd are held in the core, as for a trivalent atom, by pslibrary's PAW files with an added f projector that was set by agreement with VASP.", "In real RbNdO₂, 4f levels can lie inside this gap, which may then be narrower by half an eV or more, and neither code has them.", "Nothing tests how far the two crystals would react in time, or whether this interface could be grown. Other faces, endings or oxygen contents can give very different values."], "substrate": {"formula": "RbNdO2", "space_group": "R-3m", "lattice_lengths_A": [3.634, 3.634, 19.558], "face": "(10-14)", "cells_in_the_ending": 1, "outer_planes_before_relaxing": "RbNdO, O at 0.5 Å, RbNdO at 2.8 Å", "on_the_relaxed_bare_face": "each element's outermost atom lies at a depth of 0.0 Å for Rb, 0.2 Å for O and 0.4 Å for Nd", "hse06_gap_eV": 4.79, "r2scan_rvv10_gap_without_spin_orbit_coupling_eV": 3.8, "spin_orbit_coupling_included": true, "bare_ionisation_energy_eV": 4.71, "bare_electron_affinity_eV": -0.08}, "film": {"formula": "Sr2Nb2O7", "space_group": "Cmc2_1", "lattice_lengths_A": [3.961, 26.652, 5.713], "face": "(010)", "cells_in_the_ending": 1, "outer_planes_before_relaxing": "SrO, O at 0.4 Å, Nb at 1.4 Å, O at 1.7 Å", "on_the_relaxed_bare_face": "each element's outermost atom lies at a depth of 0.0 Å for Sr, 0.1 Å for O and 1.5 Å for Nb", "note": "The lattice lengths are the unstrained crystal's, and the bare levels the strained film's.", "hse06_gap_eV": 4.05, "r2scan_rvv10_gap_without_spin_orbit_coupling_eV": 3.18, "spin_orbit_coupling_included": true, "bare_ionisation_energy_eV": 6.23, "bare_electron_affinity_eV": 2.18}, "fit": "4 cells of Sr₂Nb₂O₇(010) on 3 of RbNdO₂(10-14), with [100] along [20-2-1], in 84.5 Å² and 260 atoms; the film is strained by −2.1% and −4.6% in the plane and +3.2% along its normal", "values": {"valence_offset_eV": -1.62, "conduction_offset_eV": -2.36, "work_of_separation_J_per_m2": 0.87, "shortest_distance_across_A": 2.39, "interface_dipole_eV": -0.1, "alignment": "staggered (type II), with the lower conduction edge in Sr₂Nb₂O₇ and the higher valence edge in RbNdO₂"}, "standard_errors": {}, "definitions": {"valence_offset_eV": "The film's valence edge less the substrate's.", "conduction_offset_eV": "The film's conduction edge less the substrate's.", "work_of_separation_J_per_m2": "The energy to part the interface into two relaxed slabs, with the film still strained.", "shortest_distance_across_A": "The shortest distance between an atom of the substrate and one of the film.", "interface_dipole_eV": "How far joining raises the film's levels against the substrate's, from where a common vacuum level puts them."}, "search": ["the learned potential PET-MAD, with D3's dispersion, relaxed 32 placings, and has a work of separation of 0.94 J/m² for this one", "RbNdO₂ ends, before relaxing and in one cell of its face, in RbNdO, O at 0.5 Å, RbNdO at 2.8 Å", "Sr₂Nb₂O₇ ends, before relaxing and in one cell of its face, in SrO, O at 0.4 Å, Nb at 1.4 Å, O at 1.7 Å", "the potential has no spin, and was given La in place of Nd"], "other_endings": [], "bonding": "shortest distance across 2.39 Å (Sr–O, the film's atom first); contacts within 1.17 times their covalent radii and 0.7 Å of both atoms' shortest: Sr–O 2.4 per nm² at 2.39–2.40 Å, O–Nd 3.5 per nm² at 2.64–3.11 Å, O–Rb 5.9 per nm² at 2.72–3.33 Å", "structure": {"cell_A": [[0.0, 7.753, 0.0], [-10.902, 0.0, 0.0], [0.0, 0.0, 57.6]], "symbols": "O Rb Nd O O Rb Nd O O Rb Nd O O Rb Nd O O Rb Nd O O Rb Nd O O Rb Nd O O Rb Nd O O Rb Nd O O Rb Nd O O Rb Nd O O Rb Nd O O Rb Nd O O Rb Nd O O Rb Nd O O Rb Nd O O Rb Nd O O Rb Nd O O Rb Nd O O Rb Nd O O Rb Nd O O Sr O Nb O O O Nb Sr O O O O Sr Nb O O O Nb O Sr O O Sr O Nb O O O Nb Sr O O O O Sr Nb O O O Nb O Sr O O Sr O Nb O O O Nb Sr O O O O Sr Nb O O O Nb O Sr O O Sr O Nb O O O Nb Sr O O O O Sr Nb O O O Nb O Sr O O Sr O Nb O O O Nb Sr O O O O Sr Nb O O O Nb O Sr O O Sr O Nb O O O Nb Sr O O O O Sr Nb O O O Nb O Sr O O Sr O Nb O O O Nb Sr O O O O Sr Nb O O O Nb O Sr O O Sr O Nb O O O Nb Sr O O O O Sr Nb O O O Nb O Sr O", "substrate_atoms": 84, "positions_from_the_learned_potential_A": [[-5.45, 7.48, 6.85], [-7.26, 5.16, 6.62], [-7.27, 1.21, 6.97], [-5.45, 2.88, 7.16], [-7.27, 1.46, 9.32], [-5.45, 6.9, 9.6], [-5.45, 3.1, 9.55], [-3.63, 4.66, 9.83], [-5.45, 3.24, 12.07], [-7.27, 0.94, 12.31], [-7.27, 4.82, 12.31], [-5.45, 6.39, 12.54], [-7.27, 4.95, 14.72], [-5.45, 2.64, 14.95], [-5.45, 6.52, 14.95], [-3.63, 0.34, 15.19], [-5.45, 6.65, 17.36], [-7.27, 4.35, 17.6], [-7.27, 0.47, 17.6], [-5.45, 2.04, 17.83], [-7.26, 0.62, 20.03], [-5.42, 6.11, 20.47], [-5.43, 2.21, 20.37], [-3.64, 3.84, 20.71], [-5.43, 2.38, 22.75], [-7.34, 0.11, 22.98], [-3.63, 3.92, 23.22], [-5.51, 5.46, 23.37], [-1.82, 7.48, 6.85], [-3.63, 5.16, 6.62], [-3.64, 1.21, 6.97], [-1.82, 2.88, 7.16], [-3.63, 1.46, 9.32], [-1.81, 6.9, 9.6], [-1.82, 3.1, 9.55], [-0.0, 4.66, 9.83], [-1.82, 3.24, 12.07], [-3.63, 0.94, 12.31], [-3.63, 4.82, 12.31], [-1.82, 6.39, 12.54], [-3.63, 4.95, 14.72], [-1.82, 2.64, 14.95], [-1.82, 6.52, 14.95], [-0.0, 0.34, 15.19], [-1.82, 6.65, 17.36], [-3.63, 4.35, 17.6], [-3.63, 0.47, 17.6], [-1.82, 2.04, 17.83], [-3.64, 0.61, 20.03], [-1.82, 6.13, 20.48], [-1.84, 2.22, 20.35], [-0.01, 3.81, 20.56], [-1.82, 2.38, 22.68], [-3.61, 0.15, 23.36], [-10.87, 3.92, 22.98], [-1.76, 5.49, 23.35], [-9.09, 7.48, 6.85], [-10.9, 5.16, 6.62], [-0.0, 1.21, 6.97], [-9.09, 2.88, 7.16], [-10.9, 1.46, 9.32], [-9.08, 6.9, 9.6], [-9.09, 3.1, 9.55], [-7.27, 4.66, 9.83], [-9.08, 3.24, 12.07], [-10.9, 0.94, 12.31], [-10.9, 4.82, 12.31], [-9.08, 6.39, 12.54], [-10.9, 4.95, 14.72], [-9.08, 2.64, 14.95], [-9.08, 6.52, 14.95], [-7.27, 0.34, 15.19], [-9.08, 6.65, 17.36], [-10.9, 4.35, 17.6], [-10.9, 0.47, 17.6], [-9.08, 2.04, 17.83], [-0.0, 0.62, 20.03], [-9.1, 6.09, 20.31], [-9.09, 2.21, 20.28], [-7.25, 3.8, 20.54], [-9.11, 2.34, 22.63], [-10.84, 0.17, 23.16], [-7.32, 3.93, 22.98], [-9.12, 5.44, 22.99], [-4.83, 5.83, 50.98], [-3.51, 0.02, 50.27], [-2.14, 5.83, 50.61], [-0.62, 5.83, 49.66], [-5.92, 0.02, 49.26], [-4.22, 5.83, 48.24], [-1.45, 5.83, 47.68], [-3.13, 5.83, 46.75], [-5.83, 0.02, 46.57], [-3.03, 0.02, 46.48], [-4.55, 5.83, 45.37], [-1.82, 5.83, 44.98], [-5.75, 0.02, 43.86], [-3.11, 0.02, 43.77], [-5.88, 5.86, 43.59], [-4.19, 5.83, 42.64], [-1.55, 5.82, 42.15], [-3.1, 0.01, 41.04], [-3.31, 5.83, 40.76], [-4.81, 5.83, 39.73], [-0.78, 0.02, 39.41], [-2.18, 1.96, 39.27], [-4.91, 0.02, 37.33], [-3.51, 5.84, 37.2], [-2.09, 0.02, 36.87], [-0.59, 0.02, 35.84], [-5.82, 5.83, 35.56], [-4.28, 0.0, 34.45], [-1.47, 0.01, 33.96], [-3.15, 0.04, 33.01], [-5.84, 1.96, 32.82], [-3.02, 5.84, 32.73], [-4.55, 0.02, 31.62], [-1.82, 0.01, 31.23], [-5.63, 1.96, 30.15], [-3.09, 5.83, 30.1], [-5.84, 0.03, 29.89], [-4.18, 7.65, 28.9], [-1.54, 0.24, 28.45], [-3.44, 1.96, 27.43], [-3.25, 0.03, 27.02], [-4.73, 7.74, 25.97], [-0.93, 5.84, 25.62], [-2.0, 0.29, 25.69], [-10.28, 5.83, 50.98], [-8.96, 0.02, 50.27], [-7.6, 5.83, 50.61], [-6.07, 5.83, 49.66], [-0.47, 0.02, 49.26], [-9.67, 5.83, 48.24], [-6.9, 5.83, 47.68], [-8.58, 5.83, 46.75], [-0.38, 0.02, 46.57], [-8.48, 0.02, 46.48], [-10.0, 5.83, 45.37], [-7.27, 5.83, 44.98], [-0.3, 0.02, 43.86], [-8.56, 0.02, 43.77], [-0.43, 5.86, 43.59], [-9.64, 5.83, 42.64], [-7.0, 5.82, 42.15], [-8.55, 0.01, 41.04], [-8.76, 5.83, 40.76], [-10.26, 5.83, 39.73], [-6.23, 0.02, 39.41], [-7.63, 1.96, 39.27], [-10.36, 0.02, 37.33], [-8.96, 5.84, 37.2], [-7.54, 0.02, 36.87], [-6.04, 0.02, 35.84], [-0.37, 5.83, 35.56], [-9.73, 0.0, 34.45], [-6.92, 0.01, 33.96], [-8.6, 0.04, 33.01], [-0.39, 1.96, 32.82], [-8.47, 5.84, 32.73], [-10.0, 0.02, 31.62], [-7.27, 0.01, 31.23], [-0.19, 1.96, 30.14], [-8.55, 5.83, 30.06], [-0.38, 0.02, 29.9], [-9.64, 7.7, 28.87], [-6.98, 0.27, 28.44], [-8.86, 1.96, 27.29], [-8.71, 7.73, 26.97], [-10.23, 7.64, 25.99], [-6.13, 5.84, 25.7], [-7.44, 0.19, 25.67], [-4.83, 1.96, 50.98], [-3.51, 3.9, 50.27], [-2.14, 1.96, 50.61], [-0.62, 1.96, 49.66], [-5.92, 3.9, 49.26], [-4.22, 1.95, 48.24], [-1.45, 1.96, 47.68], [-3.13, 1.96, 46.75], [-5.83, 3.9, 46.57], [-3.03, 3.89, 46.48], [-4.55, 1.96, 45.37], [-1.82, 1.95, 44.98], [-5.75, 3.9, 43.86], [-3.11, 3.9, 43.77], [-5.88, 1.98, 43.59], [-4.19, 1.95, 42.64], [-1.55, 1.95, 42.15], [-3.1, 3.89, 41.04], [-3.31, 1.95, 40.76], [-4.81, 1.95, 39.73], [-0.78, 3.9, 39.41], [-2.18, 5.83, 39.27], [-4.91, 3.9, 37.33], [-3.51, 1.96, 37.2], [-2.09, 3.89, 36.87], [-0.59, 3.9, 35.84], [-5.82, 1.95, 35.56], [-4.28, 3.88, 34.45], [-1.47, 3.89, 33.96], [-3.15, 3.92, 33.01], [-5.84, 5.84, 32.82], [-3.02, 1.96, 32.73], [-4.55, 3.89, 31.62], [-1.82, 3.89, 31.23], [-5.86, 5.83, 30.06], [-3.09, 1.96, 30.02], [-5.85, 3.88, 29.88], [-4.2, 4.01, 28.88], [-1.54, 3.67, 28.45], [-2.89, 5.82, 27.2], [-3.24, 3.87, 27.0], [-4.69, 3.91, 25.89], [-0.54, 1.95, 26.77], [-2.01, 3.6, 25.66], [-10.28, 1.96, 50.98], [-8.96, 3.9, 50.27], [-7.6, 1.96, 50.61], [-6.07, 1.96, 49.66], [-0.47, 3.9, 49.26], [-9.67, 1.95, 48.24], [-6.9, 1.96, 47.68], [-8.58, 1.96, 46.75], [-0.38, 3.9, 46.57], [-8.48, 3.89, 46.48], [-10.0, 1.96, 45.37], [-7.27, 1.95, 44.98], [-0.3, 3.9, 43.86], [-8.56, 3.9, 43.77], [-0.43, 1.98, 43.59], [-9.64, 1.95, 42.64], [-7.0, 1.95, 42.15], [-8.55, 3.89, 41.04], [-8.76, 1.95, 40.76], [-10.26, 1.95, 39.73], [-6.23, 3.9, 39.41], [-7.63, 5.83, 39.27], [-10.36, 3.9, 37.33], [-8.96, 1.96, 37.2], [-7.54, 3.89, 36.87], [-6.04, 3.9, 35.84], [-0.37, 1.95, 35.56], [-9.73, 3.88, 34.45], [-6.92, 3.89, 33.96], [-8.6, 3.92, 33.01], [-0.39, 5.84, 32.82], [-8.47, 1.96, 32.73], [-10.0, 3.89, 31.62], [-7.27, 3.89, 31.23], [-0.37, 5.83, 30.08], [-8.53, 1.96, 29.96], [-0.38, 3.89, 29.9], [-9.66, 3.97, 28.83], [-6.98, 3.64, 28.42], [-8.29, 5.81, 27.28], [-8.73, 3.91, 26.92], [-10.22, 4.0, 25.9], [-6.04, 1.96, 26.62], [-7.45, 3.72, 25.59]], "relaxed_positions_A": [[-5.45, 7.48, 6.85], [-7.26, 5.16, 6.62], [-7.27, 1.21, 6.97], [-5.45, 2.88, 7.16], [-7.27, 1.46, 9.32], [-5.45, 6.9, 9.6], [-5.45, 3.1, 9.55], [-3.63, 4.66, 9.83], [-5.45, 3.24, 12.07], [-7.27, 0.94, 12.31], [-7.27, 4.82, 12.31], [-5.45, 6.39, 12.54], [-7.27, 4.95, 14.72], [-5.45, 2.64, 14.95], [-5.45, 6.52, 14.95], [-3.63, 0.34, 15.19], [-5.45, 6.65, 17.36], [-7.27, 4.35, 17.6], [-7.27, 0.47, 17.6], [-5.45, 2.04, 17.83], [-7.26, 0.62, 20.01], [-5.43, 6.08, 20.36], [-5.43, 2.16, 20.3], [-3.64, 3.78, 20.66], [-5.43, 2.3, 22.69], [-7.37, 0.06, 22.87], [-3.61, 3.85, 23.01], [-5.51, 5.39, 23.2], [-1.82, 7.48, 6.85], [-3.63, 5.16, 6.62], [-3.64, 1.21, 6.97], [-1.82, 2.88, 7.16], [-3.63, 1.46, 9.32], [-1.81, 6.9, 9.6], [-1.82, 3.1, 9.55], [-0.0, 4.66, 9.83], [-1.82, 3.24, 12.07], [-3.63, 0.94, 12.31], [-3.63, 4.82, 12.31], [-1.82, 6.39, 12.54], [-3.63, 4.95, 14.72], [-1.82, 2.64, 14.95], [-1.82, 6.52, 14.95], [0.0, 0.34, 15.19], [-1.82, 6.65, 17.36], [-3.63, 4.35, 17.6], [-3.63, 0.47, 17.6], [-1.82, 2.04, 17.83], [-3.63, 0.62, 20.02], [-1.84, 6.11, 20.35], [-1.84, 2.16, 20.27], [-0.0, 3.78, 20.48], [-1.79, 2.33, 22.6], [-3.6, 0.09, 23.22], [-10.86, 3.89, 22.75], [-1.75, 5.43, 23.19], [-9.09, 7.48, 6.85], [-10.9, 5.16, 6.62], [-0.0, 1.21, 6.97], [-9.09, 2.88, 7.16], [-10.9, 1.46, 9.32], [-9.08, 6.9, 9.6], [-9.09, 3.1, 9.55], [-7.27, 4.66, 9.83], [-9.08, 3.24, 12.07], [-10.9, 0.94, 12.31], [-10.9, 4.82, 12.31], [-9.08, 6.39, 12.54], [-10.9, 4.95, 14.72], [-9.08, 2.64, 14.95], [-9.08, 6.52, 14.95], [-7.27, 0.34, 15.19], [-9.08, 6.65, 17.36], [-10.9, 4.35, 17.6], [-10.9, 0.47, 17.6], [-9.08, 2.04, 17.83], [-0.0, 0.62, 20.02], [-9.08, 6.07, 20.22], [-9.08, 2.16, 20.21], [-7.25, 3.74, 20.51], [-9.12, 2.3, 22.57], [-10.84, 0.14, 23.02], [-7.33, 3.84, 22.85], [-9.08, 5.38, 22.94], [-4.81, 5.8, 50.93], [-3.49, -0.01, 50.22], [-2.13, 5.81, 50.56], [-0.61, 5.81, 49.61], [-5.91, -0.01, 49.21], [-4.21, 5.8, 48.18], [-1.44, 5.81, 47.63], [-3.11, 5.81, 46.7], [-5.81, -0.01, 46.52], [-3.02, -0.01, 46.43], [-4.53, 5.81, 45.32], [-1.8, 5.8, 44.93], [-5.73, -0.0, 43.81], [-3.1, -0.0, 43.72], [-5.86, 5.83, 43.54], [-4.18, 5.8, 42.59], [-1.54, 5.79, 42.1], [-3.08, -0.01, 40.99], [-3.29, 5.8, 40.7], [-4.79, 5.8, 39.67], [-0.76, -0.01, 39.36], [-2.16, 1.93, 39.22], [-4.89, -0.01, 37.28], [-3.49, 5.81, 37.14], [-2.07, -0.01, 36.82], [-0.57, -0.0, 35.79], [-5.8, 5.8, 35.5], [-4.26, -0.02, 34.4], [-1.45, -0.02, 33.91], [-3.14, 0.01, 32.95], [-5.83, 1.94, 32.77], [-3.01, 5.81, 32.68], [-4.53, -0.01, 31.57], [-1.8, -0.02, 31.18], [-5.62, 1.93, 30.13], [-3.09, 5.8, 30.04], [-5.84, 0.0, 29.81], [-4.18, 7.63, 28.86], [-1.53, 0.29, 28.4], [-3.49, 1.92, 27.33], [-3.25, -0.03, 26.95], [-4.74, 7.62, 25.94], [-0.94, 5.79, 25.42], [-2.04, 0.23, 25.6], [-10.27, 5.8, 50.93], [-8.94, -0.01, 50.22], [-7.58, 5.81, 50.56], [-6.06, 5.81, 49.61], [-0.46, -0.01, 49.21], [-9.66, 5.8, 48.18], [-6.89, 5.81, 47.63], [-8.56, 5.81, 46.7], [-0.36, -0.01, 46.52], [-8.47, -0.01, 46.43], [-9.98, 5.81, 45.32], [-7.25, 5.8, 44.93], [-0.28, -0.0, 43.81], [-8.55, -0.0, 43.72], [-0.41, 5.83, 43.54], [-9.63, 5.8, 42.59], [-6.99, 5.79, 42.1], [-8.53, -0.01, 40.99], [-8.74, 5.8, 40.7], [-10.24, 5.8, 39.67], [-6.22, -0.01, 39.36], [-7.61, 1.93, 39.22], [-10.34, -0.01, 37.28], [-8.95, 5.81, 37.14], [-7.52, -0.01, 36.82], [-6.02, -0.0, 35.79], [-0.35, 5.8, 35.5], [-9.71, -0.02, 34.4], [-6.9, -0.02, 33.91], [-8.59, 0.01, 32.95], [-0.37, 1.94, 32.77], [-8.46, 5.81, 32.68], [-9.98, -0.01, 31.57], [-7.25, -0.02, 31.18], [-0.16, 1.93, 30.14], [-8.54, 5.8, 29.99], [-0.38, 0.0, 29.82], [-9.63, 7.66, 28.83], [-6.98, 0.27, 28.38], [-8.9, 1.93, 27.23], [-8.71, 7.69, 26.89], [-10.24, 7.57, 25.94], [-6.2, 5.8, 25.45], [-7.48, 0.18, 25.58], [-4.81, 1.93, 50.93], [-3.49, 3.87, 50.22], [-2.13, 1.93, 50.56], [-0.61, 1.93, 49.61], [-5.91, 3.87, 49.21], [-4.21, 1.93, 48.18], [-1.44, 1.93, 47.63], [-3.11, 1.93, 46.7], [-5.81, 3.87, 46.52], [-3.02, 3.87, 46.43], [-4.53, 1.93, 45.32], [-1.8, 1.92, 44.93], [-5.73, 3.87, 43.81], [-3.1, 3.87, 43.72], [-5.86, 1.96, 43.54], [-4.18, 1.92, 42.59], [-1.54, 1.92, 42.1], [-3.08, 3.86, 40.99], [-3.29, 1.93, 40.7], [-4.79, 1.92, 39.67], [-0.76, 3.87, 39.36], [-2.16, 5.8, 39.22], [-4.89, 3.87, 37.28], [-3.49, 1.93, 37.14], [-2.07, 3.87, 36.82], [-0.57, 3.87, 35.79], [-5.8, 1.93, 35.5], [-4.26, 3.85, 34.4], [-1.45, 3.86, 33.91], [-3.14, 3.89, 32.95], [-5.83, 5.81, 32.77], [-3.01, 1.93, 32.68], [-4.53, 3.87, 31.57], [-1.8, 3.86, 31.18], [-5.86, 5.8, 30.0], [-3.08, 1.93, 29.94], [-5.84, 3.85, 29.8], [-4.18, 3.96, 28.85], [-1.53, 3.56, 28.39], [-2.82, 5.79, 27.22], [-3.25, 3.86, 26.94], [-4.74, 3.97, 25.9], [-0.55, 1.92, 26.56], [-2.06, 3.59, 25.58], [-10.27, 1.93, 50.93], [-8.94, 3.87, 50.22], [-7.58, 1.93, 50.56], [-6.06, 1.93, 49.61], [-0.46, 3.87, 49.21], [-9.66, 1.93, 48.18], [-6.89, 1.93, 47.63], [-8.56, 1.93, 46.7], [-0.36, 3.87, 46.52], [-8.47, 3.87, 46.43], [-9.98, 1.93, 45.32], [-7.25, 1.92, 44.93], [-0.28, 3.87, 43.81], [-8.55, 3.87, 43.72], [-0.41, 1.96, 43.54], [-9.63, 1.92, 42.59], [-6.99, 1.92, 42.1], [-8.53, 3.86, 40.99], [-8.74, 1.93, 40.7], [-10.24, 1.92, 39.67], [-6.22, 3.87, 39.36], [-7.61, 5.8, 39.22], [-10.34, 3.87, 37.28], [-8.95, 1.93, 37.14], [-7.52, 3.87, 36.82], [-6.02, 3.87, 35.79], [-0.35, 1.93, 35.5], [-9.71, 3.85, 34.4], [-6.9, 3.86, 33.91], [-8.59, 3.89, 32.95], [-0.37, 5.81, 32.77], [-8.46, 1.93, 32.68], [-9.98, 3.87, 31.57], [-7.25, 3.86, 31.18], [-0.39, 5.8, 30.01], [-8.51, 1.93, 29.89], [-0.37, 3.85, 29.81], [-9.65, 3.94, 28.8], [-6.97, 3.58, 28.36], [-8.29, 5.78, 27.22], [-8.72, 3.88, 26.84], [-10.24, 3.99, 25.86], [-6.01, 1.92, 26.47], [-7.49, 3.66, 25.48]], "largest_force_eV_per_A": 0.046}, "notes_on_the_results": {"warnings": ["In the slab of Sr₂Nb₂O₇, the elements' potentials have shifted from the bulk's by amounts that differ by 0.35 eV, and their mean places its edges."]}, "run_times": ["structure search with the learned potential PET-MAD and D3 (260 atoms): 737 s on 16 vCPUs (AMD EPYC).", "r²SCAN+rVV10 potentials and edges of a bulk crystal in our DFT code, 2 runs (4 to 22 atoms): 4 to 8 s each on 16 vCPUs (AMD EPYC).", "HSE06 band edges of a bulk crystal in our DFT code (4 atoms): 22 s on 16 vCPUs (AMD EPYC).", "HSE06 band edges of a bulk crystal in our DFT code (22 atoms): 18 s on 60 vCPUs (AMD EPYC).", "r²SCAN+rVV10 relaxation of a slab in our DFT code, 3 runs (84 to 260 atoms): 91 to 1,437 s each on 16 vCPUs (AMD EPYC, Intel Xeon).", "r²SCAN+rVV10 single point of a slab in our DFT code, 3 runs (84 to 260 atoms): 66 to 764 s each on 16 vCPUs (Intel Xeon)."]}